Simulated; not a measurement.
{"material": "Immm K₂PtS₂(011) on F-43m BAs(110)", "family": "junctions of semiconductors and insulators", "design": {"substrate": "BAs", "film": "K2PtS2", "fit": 1}, "method": "One abrupt interface between two stoichiometric slabs in vacuum, at 0 K, with the film strained to the substrate. Indices are on the axes of each space group's standard setting. Each crystal was relaxed beforehand in r²SCAN+rVV10 in VASP. The learned potential PET-MAD ranked its faces and endings, and with D3 chose the arrangement, and but for magnetic metals and some other magnets set the film's thinning and inner displacements and each slab's far face, which DFT holds as they are. r²SCAN+rVV10 in our DFT code (PAW, 480 eV, dipole correction) relaxed up to 6 Å on each side of the interface, and the same atoms of each slab alone, for up to three pairs of endings. The values are those of the pair with the highest work of separation less the cost of its two cuts, which is the potential's less what the bare slabs gain in DFT. Band edges are those of the unstrained bulk crystals in HSE06, plus any spin–orbit shift from r²SCAN in VASP, lined up by the atoms' potentials in each slab's middle, and followed to the interface along any field there.", "check_against_measurements": {"summary": "The valence offsets were compared with published measurements on 103 pairs, whatever face was measured, and the conduction offsets on 40, many of them derived from measured gaps. They were 0.91 and 0.93 eV off (root mean square). Half of the valence offsets were within 0.38 eV, but 19 missed by over 1 eV, and the worst by 3.9 eV. Sorted afterwards, those with a face that is said to be made neutral by a partly filled plane, or with a warning of a field, did no better than predicting no change, and those with a gap of over 6 eV were about 1.2 eV off. The work and the dipole are unchecked. About a fifth of the library was added after this comparison: most of its magnets, ordered alloys and semimetals, every crystal of over 24 atoms, and those with Pr, Nd or a noble gas.", "properties": {"valence offset": {"bar": "missed, with a mean error in a change of 0.92 eV, against a bar of 0.35 and 1.76 for predicting no change", "least_change_taken_as_resolved": "0.95 eV"}, "conduction offset": {"bar": "missed, with a mean error in a change of 0.70 eV, against a bar of 0.35 and 1.42 for predicting no change", "least_change_taken_as_resolved": "0.95 eV"}}}, "known_limit": "Our DFT code often warns that a k-mesh, which is shifted off Γ, lacks the crystal's symmetry. For 107 bulk crystals with that warning, the HSE06 gaps were within 0.1 eV of VASP's. Its effect on the slabs is untested.", "warnings": ["Nothing tests how far the two crystals would react in time, or whether this interface could be grown. Other faces, endings or oxygen contents can give very different values."], "caution": "Some of these results are doubtful; see the notes after them.", "substrate": {"formula": "BAs", "space_group": "F-43m", "lattice_lengths_A": [4.78, 4.78, 4.78], "face": "(110)", "cells_in_the_ending": 1, "outer_planes_before_relaxing": "BAs, BAs at 1.7 Å", "on_the_relaxed_bare_face": "each element's outermost atom lies at a depth of 0.0 Å for As and 0.5 Å for B", "hse06_gap_eV": 1.75, "r2scan_rvv10_gap_without_spin_orbit_coupling_eV": 1.34, "spin_orbit_coupling_included": true, "bare_ionisation_energy_eV": 5.45, "bare_electron_affinity_eV": 3.69}, "film": {"formula": "K2PtS2", "space_group": "Immm", "lattice_lengths_A": [3.61, 7.057, 9.307], "face": "(011)", "cells_in_the_ending": 1, "outer_planes_before_relaxing": "K, S at 0.5 Å, Pt at 1.7 Å, S at 3.0 Å", "on_the_relaxed_bare_face": "each element's outermost atom lies at a depth of 0.0 Å for K, 0.4 Å for S and 1.6 Å for Pt", "note": "The lattice lengths are the unstrained crystal's, and the bare levels the strained film's.", "hse06_gap_eV": 2.4, "r2scan_rvv10_gap_without_spin_orbit_coupling_eV": 1.49, "spin_orbit_coupling_included": true, "bare_ionisation_energy_eV": 3.57, "bare_electron_affinity_eV": 1.17}, "fit": "4 cells of K₂PtS₂(011) on 5 of BAs(110), with [1-11] along [1-1-2], in 80.8 Å² and 220 atoms; the film is strained by +0.1% and −4.3% in the plane and +2.1% along its normal", "values": {"valence_offset_eV": 0.23, "conduction_offset_eV": 0.88, "work_of_separation_J_per_m2": 0.38, "shortest_distance_across_A": 3.3, "interface_dipole_eV": -1.65, "alignment": "staggered (type II), with the lower conduction edge in BAs and the higher valence edge in K₂PtS₂"}, "standard_errors": {}, "definitions": {"valence_offset_eV": "The film's valence edge less the substrate's.", "conduction_offset_eV": "The film's conduction edge less the substrate's.", "work_of_separation_J_per_m2": "The energy to part the interface into two relaxed slabs, with the film still strained.", "shortest_distance_across_A": "The shortest distance between an atom of the substrate and one of the film.", "interface_dipole_eV": "How far joining raises the film's levels against the substrate's, from where a common vacuum level puts them."}, "search": ["the learned potential PET-MAD, with D3's dispersion, relaxed 32 placings, and has a work of separation of 0.50 J/m² for this one", "BAs ends, before relaxing and in one cell of its face, in BAs, BAs at 1.7 Å", "K₂PtS₂ ends, before relaxing and in one cell of its face, in K, S at 0.5 Å, Pt at 1.7 Å, S at 3.0 Å"], "other_endings": [], "bonding": "shortest distance across 3.30 Å (K–As, the film's atom first); contacts within 1.17 times their covalent radii and 0.7 Å of both atoms' shortest: K–As 7.4 per nm² at 3.30–3.67 Å", "structure": {"cell_A": [[3.38, 4.78, 0.0], [-10.141, 9.561, 0.0], [0.0, 0.0, 60.48]], "symbols": "B As B As B As B As B As B As B As B As B As B As B As B As B As B As B As B As B As B As B As B As B As B As B As B As B As B As B As B As B As B As B As B As B As B As B As B As B As B As B As B As B As B As B As B As B As B As B As B As B As B As B As B As B As B As B As B As B As B As B As B As B As B As B As B As B As B As B As B As B As B As K S Pt S K K S Pt S K K S Pt S K K S Pt S K K S Pt S K K S Pt S K K S Pt S K K S Pt S K K S Pt S K K S Pt S K K S Pt S K K S Pt S K K S Pt S K K S Pt S K K S Pt S K K S Pt S K", "substrate_atoms": 140, "positions_from_the_learned_potential_A": [[-5.07, 11.68, 7.9], [-6.76, 10.68, 7.37], [-6.76, 14.34, 9.2], [-8.45, 8.39, 9.21], [-5.07, 11.94, 10.91], [-6.76, 10.75, 10.9], [-6.76, 9.56, 12.59], [-8.45, 8.37, 12.59], [-5.07, 11.95, 14.28], [-6.76, 10.76, 14.28], [-6.76, 9.56, 15.97], [-8.45, 8.37, 15.97], [-5.07, 11.95, 17.66], [-6.76, 10.76, 17.66], [3.38, 4.78, 19.35], [-8.45, 8.37, 19.35], [-5.07, 11.95, 21.04], [-6.76, 10.76, 21.04], [-6.76, 9.56, 22.73], [-8.45, 8.37, 22.73], [-5.07, 11.95, 24.42], [-6.76, 10.76, 24.42], [-6.76, 9.55, 26.1], [-8.45, 8.36, 26.11], [-5.07, 11.94, 27.81], [-6.76, 10.76, 27.81], [-6.76, 9.28, 29.16], [-8.47, 8.3, 29.63], [-1.69, 6.9, 7.9], [-3.38, 5.9, 7.37], [-3.38, 9.56, 9.2], [-1.69, 8.39, 9.21], [-1.69, 7.16, 10.91], [-3.38, 5.97, 10.9], [-3.38, 4.78, 12.59], [-1.69, 8.37, 12.59], [-1.69, 7.17, 14.28], [-3.38, 5.98, 14.28], [-3.38, 4.78, 15.97], [-1.69, 8.37, 15.97], [-1.69, 7.17, 17.66], [-3.38, 5.98, 17.66], [-3.38, 9.56, 19.35], [-1.69, 8.37, 19.35], [-1.69, 7.17, 21.04], [-3.38, 5.98, 21.04], [-3.38, 4.78, 22.73], [-1.69, 8.37, 22.73], [-1.69, 7.17, 24.42], [-3.38, 5.98, 24.42], [-3.38, 4.77, 26.09], [-1.69, 8.37, 26.1], [-1.69, 7.17, 27.79], [-3.39, 6.0, 27.79], [-3.4, 4.5, 29.1], [-1.69, 8.27, 29.64], [-5.07, 6.9, 7.9], [-3.38, 10.68, 7.37], [-6.76, 9.56, 9.2], [-5.07, 8.39, 9.21], [-5.07, 7.16, 10.91], [-3.38, 10.75, 10.9], [-3.38, 9.56, 12.59], [-5.07, 8.37, 12.59], [-5.07, 7.17, 14.28], [-3.38, 10.76, 14.28], [-3.38, 9.56, 15.97], [-5.07, 8.37, 15.97], [-5.07, 7.17, 17.66], [-3.38, 10.76, 17.66], [-6.76, 9.56, 19.35], [-5.07, 8.37, 19.35], [-5.07, 7.17, 21.04], [-3.38, 10.76, 21.04], [-3.38, 9.56, 22.73], [-5.07, 8.37, 22.73], [-5.07, 7.17, 24.42], [-3.38, 10.76, 24.42], [-3.38, 9.55, 26.09], [-5.07, 8.36, 26.11], [-5.08, 7.16, 27.81], [-3.38, 10.76, 27.81], [-3.38, 9.27, 29.14], [-5.07, 8.27, 29.65], [-8.45, 11.68, 7.9], [-0.0, 1.12, 7.37], [-0.0, 4.78, 9.2], [1.69, 3.61, 9.21], [-8.45, 11.94, 10.91], [0.0, 1.19, 10.9], [0.0, 0.0, 12.59], [1.69, 3.59, 12.59], [1.69, 2.39, 14.28], [-0.0, 1.2, 14.28], [0.0, 0.0, 15.97], [1.69, 3.59, 15.97], [-8.45, 11.95, 17.66], [-0.0, 1.2, 17.66], [-0.0, 4.78, 19.35], [1.69, 3.59, 19.35], [1.69, 2.39, 21.04], [-0.0, 1.2, 21.04], [0.0, 0.0, 22.73], [1.69, 3.59, 22.73], [1.69, 2.39, 24.42], [-0.0, 1.2, 24.42], [-6.76, 14.33, 26.1], [1.7, 3.58, 26.11], [-8.45, 11.94, 27.81], [0.01, 1.22, 27.8], [-6.77, 14.1, 29.14], [1.67, 3.54, 29.6], [-1.69, 2.12, 7.9], [-0.0, 5.9, 7.37], [-3.38, 4.78, 9.2], [-1.69, 3.61, 9.21], [-1.69, 2.38, 10.91], [0.0, 5.97, 10.9], [-0.0, 4.78, 12.59], [-1.69, 3.59, 12.59], [-1.69, 2.39, 14.28], [-0.0, 5.98, 14.28], [-0.0, 4.78, 15.97], [-1.69, 3.59, 15.97], [-1.69, 2.39, 17.66], [-0.0, 5.98, 17.66], [-3.38, 4.78, 19.35], [-1.69, 3.59, 19.35], [-1.69, 2.39, 21.04], [-0.0, 5.98, 21.04], [-0.0, 4.78, 22.73], [-1.69, 3.59, 22.73], [-1.69, 2.39, 24.42], [0.0, 5.98, 24.42], [0.0, 4.77, 26.09], [-1.69, 3.59, 26.1], [-1.69, 2.38, 27.79], [0.0, 6.01, 27.78], [-0.02, 4.54, 29.1], [-1.7, 3.52, 29.6], [0.46, 1.7, 53.11], [-0.44, 4.66, 52.71], [1.53, 4.86, 51.44], [0.13, 6.3, 50.18], [-0.78, 3.34, 49.65], [1.76, 5.47, 47.5], [0.82, 2.51, 46.99], [-0.58, 3.96, 45.73], [1.4, 4.21, 44.48], [0.47, 1.26, 43.97], [-0.39, 4.61, 41.76], [-1.32, 1.66, 41.25], [0.66, 1.91, 40.0], [-0.74, 3.36, 38.74], [1.7, 5.18, 38.23], [0.85, 2.53, 36.04], [-0.06, 5.53, 35.57], [1.92, 5.77, 34.32], [0.51, 1.18, 33.06], [-0.34, 4.11, 32.58], [-2.92, 2.89, 53.11], [-3.82, 5.86, 52.71], [-1.85, 6.05, 51.44], [-3.25, 7.5, 50.18], [-4.16, 4.54, 49.65], [-1.62, 6.66, 47.5], [-2.56, 3.71, 46.99], [-3.96, 5.16, 45.73], [-1.98, 5.41, 44.48], [0.47, 7.23, 43.97], [-3.77, 5.81, 41.76], [-1.32, 7.63, 41.25], [-2.72, 3.11, 40.0], [-4.12, 4.55, 38.74], [-1.68, 6.38, 38.23], [-2.53, 3.75, 36.02], [-3.44, 6.74, 35.58], [-1.46, 6.99, 34.34], [0.5, 7.18, 33.07], [-3.7, 5.53, 32.33], [-2.92, 8.87, 53.11], [-7.2, 7.05, 52.71], [-5.23, 7.25, 51.44], [-6.63, 8.69, 50.18], [-4.16, 10.51, 49.65], [-5.0, 7.86, 47.5], [-2.56, 9.68, 46.99], [-3.96, 11.13, 45.73], [-5.36, 6.6, 44.48], [-2.91, 8.43, 43.97], [-7.15, 7.0, 41.76], [-4.7, 8.83, 41.25], [-2.72, 9.08, 40.0], [-4.12, 10.53, 38.74], [-5.06, 7.57, 38.23], [-2.52, 9.73, 36.05], [-6.82, 7.92, 35.57], [-4.83, 8.19, 34.34], [-2.83, 8.47, 33.14], [-3.72, 11.42, 32.36], [-6.3, 10.06, 53.11], [-7.2, 13.03, 52.71], [-8.61, 8.44, 51.44], [0.13, 0.33, 50.18], [-7.54, 11.71, 49.65], [-8.38, 9.05, 47.5], [-5.94, 10.88, 46.99], [-7.34, 12.33, 45.73], [-5.36, 12.58, 44.48], [-6.3, 9.62, 43.97], [-7.15, 12.98, 41.76], [-8.08, 10.02, 41.25], [-6.1, 10.28, 40.0], [-7.5, 11.72, 38.74], [-8.44, 8.77, 38.23], [-5.89, 10.91, 36.04], [-6.82, 13.89, 35.57], [-8.22, 9.36, 34.33], [-6.22, 9.62, 33.1], [-7.1, 12.5, 32.53]], "relaxed_positions_A": [[-5.07, 11.68, 7.9], [-6.76, 10.68, 7.37], [-6.76, 14.34, 9.2], [-8.45, 8.39, 9.21], [-5.07, 11.94, 10.91], [-6.76, 10.75, 10.9], [-6.76, 9.56, 12.59], [-8.45, 8.37, 12.59], [-5.07, 11.95, 14.28], [-6.76, 10.76, 14.28], [-6.76, 9.56, 15.97], [-8.45, 8.37, 15.97], [-5.07, 11.95, 17.66], [-6.76, 10.76, 17.66], [3.38, 4.78, 19.35], [-8.45, 8.37, 19.35], [-5.07, 11.95, 21.04], [-6.76, 10.76, 21.04], [-6.76, 9.56, 22.73], [-8.45, 8.37, 22.73], [-5.07, 11.95, 24.42], [-6.76, 10.76, 24.42], [-6.76, 9.55, 26.1], [-8.45, 8.35, 26.13], [-5.07, 11.94, 27.82], [-6.76, 10.75, 27.82], [-6.75, 9.26, 29.17], [-8.46, 8.28, 29.66], [-1.69, 6.9, 7.9], [-3.38, 5.9, 7.37], [-3.38, 9.56, 9.2], [-1.69, 8.39, 9.21], [-1.69, 7.16, 10.91], [-3.38, 5.97, 10.9], [-3.38, 4.78, 12.59], [-1.69, 8.37, 12.59], [-1.69, 7.17, 14.28], [-3.38, 5.98, 14.28], [-3.38, 4.78, 15.97], [-1.69, 8.37, 15.97], [-1.69, 7.17, 17.66], [-3.38, 5.98, 17.66], [-3.38, 9.56, 19.35], [-1.69, 8.37, 19.35], [-1.69, 7.17, 21.04], [-3.38, 5.98, 21.04], [-3.38, 4.78, 22.73], [-1.69, 8.37, 22.73], [-1.69, 7.17, 24.42], [-3.38, 5.98, 24.42], [-3.38, 4.77, 26.09], [-1.69, 8.36, 26.11], [-1.69, 7.17, 27.79], [-3.38, 5.99, 27.8], [-3.4, 4.48, 29.09], [-1.69, 8.25, 29.66], [-5.07, 6.9, 7.9], [-3.38, 10.68, 7.37], [-6.76, 9.56, 9.2], [-5.07, 8.39, 9.21], [-5.07, 7.16, 10.91], [-3.38, 10.75, 10.9], [-3.38, 9.56, 12.59], [-5.07, 8.37, 12.59], [-5.07, 7.17, 14.28], [-3.38, 10.76, 14.28], [-3.38, 9.56, 15.97], [-5.07, 8.37, 15.97], [-5.07, 7.17, 17.66], [-3.38, 10.76, 17.66], [-6.76, 9.56, 19.35], [-5.07, 8.37, 19.35], [-5.07, 7.17, 21.04], [-3.38, 10.76, 21.04], [-3.38, 9.56, 22.73], [-5.07, 8.37, 22.73], [-5.07, 7.17, 24.42], [-3.38, 10.76, 24.42], [-3.38, 9.55, 26.1], [-5.07, 8.36, 26.12], [-5.07, 7.17, 27.81], [-3.38, 10.75, 27.82], [-3.38, 9.24, 29.14], [-5.07, 8.24, 29.68], [-8.45, 11.68, 7.9], [-0.0, 1.12, 7.37], [-0.0, 4.78, 9.2], [1.69, 3.61, 9.21], [-8.45, 11.94, 10.91], [0.0, 1.19, 10.9], [0.0, 0.0, 12.59], [1.69, 3.59, 12.59], [1.69, 2.39, 14.28], [0.0, 1.2, 14.28], [0.0, 0.0, 15.97], [1.69, 3.59, 15.97], [-8.45, 11.95, 17.66], [0.0, 1.2, 17.66], [0.0, 4.78, 19.35], [1.69, 3.59, 19.35], [1.69, 2.39, 21.04], [0.0, 1.2, 21.04], [0.0, 0.0, 22.73], [1.69, 3.59, 22.73], [1.69, 2.39, 24.42], [0.0, 1.2, 24.42], [-6.76, 14.33, 26.1], [1.7, 3.58, 26.12], [-8.45, 11.94, 27.81], [0.01, 1.21, 27.8], [-6.76, 14.08, 29.15], [1.67, 3.53, 29.62], [-1.69, 2.12, 7.9], [-0.0, 5.9, 7.37], [-3.38, 4.78, 9.2], [-1.69, 3.61, 9.21], [-1.69, 2.38, 10.91], [0.0, 5.97, 10.9], [0.0, 4.78, 12.59], [-1.69, 3.59, 12.59], [-1.69, 2.39, 14.28], [0.0, 5.98, 14.28], [0.0, 4.78, 15.97], [-1.69, 3.59, 15.97], [-1.69, 2.39, 17.66], [0.0, 5.98, 17.66], [-3.38, 4.78, 19.35], [-1.69, 3.59, 19.35], [-1.69, 2.39, 21.04], [0.0, 5.98, 21.04], [0.0, 4.78, 22.73], [-1.69, 3.59, 22.73], [-1.69, 2.39, 24.42], [0.0, 5.98, 24.42], [0.0, 4.77, 26.09], [-1.69, 3.58, 26.11], [-1.68, 2.38, 27.79], [0.0, 6.0, 27.78], [-0.02, 4.52, 29.09], [-1.69, 3.51, 29.61], [0.45, 1.67, 53.13], [-0.45, 4.64, 52.73], [1.52, 4.83, 51.45], [0.12, 6.28, 50.2], [-0.79, 3.32, 49.67], [1.75, 5.44, 47.52], [0.81, 2.49, 47.0], [-0.59, 3.94, 45.75], [1.39, 4.19, 44.5], [0.45, 1.23, 43.98], [-0.4, 4.59, 41.78], [-1.33, 1.63, 41.26], [0.65, 1.89, 40.01], [-0.76, 3.33, 38.76], [1.69, 5.16, 38.24], [0.85, 2.52, 36.06], [-0.06, 5.54, 35.55], [1.92, 5.78, 34.29], [0.5, 1.19, 33.01], [-0.33, 4.15, 32.59], [-2.93, 2.87, 53.13], [-3.83, 5.83, 52.73], [-1.86, 6.03, 51.45], [-3.26, 7.47, 50.2], [-4.17, 4.51, 49.67], [-1.63, 6.64, 47.52], [-2.57, 3.68, 47.0], [-3.97, 5.13, 45.75], [-1.99, 5.38, 44.5], [0.45, 7.21, 43.98], [-3.78, 5.78, 41.78], [-1.33, 7.61, 41.26], [-2.73, 3.08, 40.01], [-4.14, 4.53, 38.76], [-1.69, 6.35, 38.24], [-2.53, 3.74, 36.05], [-3.45, 6.75, 35.55], [-1.45, 6.99, 34.31], [0.51, 7.2, 33.05], [-3.71, 5.49, 32.39], [-2.93, 8.85, 53.13], [-7.21, 7.03, 52.73], [-5.24, 7.22, 51.45], [-6.64, 8.67, 50.2], [-4.17, 10.49, 49.67], [-5.01, 7.83, 47.52], [-2.57, 9.66, 47.0], [-3.97, 11.11, 45.75], [-5.37, 6.58, 44.5], [-2.93, 8.4, 43.98], [-7.16, 6.98, 41.78], [-4.71, 8.8, 41.26], [-2.73, 9.06, 40.01], [-4.14, 10.5, 38.76], [-5.07, 7.55, 38.24], [-2.52, 9.72, 36.06], [-6.82, 7.92, 35.52], [-4.83, 8.2, 34.3], [-2.83, 8.47, 33.1], [-3.74, 11.41, 32.42], [-6.31, 10.04, 53.13], [-7.21, 13.0, 52.73], [-8.62, 8.42, 51.45], [0.12, 0.3, 50.2], [-7.55, 11.68, 49.67], [-8.39, 9.03, 47.52], [-5.95, 10.85, 47.0], [-7.35, 12.3, 45.75], [-5.37, 12.55, 44.5], [-6.31, 9.6, 43.98], [-7.16, 12.95, 41.78], [-8.09, 10.0, 41.26], [-6.11, 10.25, 40.01], [-7.52, 11.7, 38.76], [-8.45, 8.74, 38.24], [-5.9, 10.89, 36.05], [-6.82, 13.89, 35.53], [-8.22, 9.37, 34.28], [-6.23, 9.61, 33.04], [-7.12, 12.51, 32.57]], "largest_force_eV_per_A": 0.014}, "notes_on_the_results": {"warnings": ["The joined cell has next to no gap in r²SCAN, so the offsets depend on how the states there are filled."]}, "run_times": ["structure search with the learned potential PET-MAD and D3 (220 atoms): 562 s on 16 vCPUs (AMD EPYC).", "r²SCAN+rVV10 potentials and edges of a bulk crystal in our DFT code, 2 runs (2 to 5 atoms): 4 to 10 s each on 16 vCPUs (AMD EPYC, Intel Xeon).", "HSE06 band edges of a bulk crystal in our DFT code, 2 runs (2 to 5 atoms): 8 to 16 s each on 16 vCPUs (Intel Xeon).", "r²SCAN+rVV10 relaxation of a slab in our DFT code, 3 runs (80 to 220 atoms): 134 to 1,917 s each on 16 vCPUs (Intel Xeon).", "r²SCAN+rVV10 single point of a slab in our DFT code, 3 runs (80 to 220 atoms): 58 to 360 s each on 16 vCPUs (Intel Xeon)."]}